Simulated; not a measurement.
{"property": "nucleation of a metal on a surface: a small cluster, flat against heaped", "metal": "Pt", "atoms": 2, "substrate": "hydroxylated monoclinic HfO₂(-111), with 2.3 terminal OH and 2.3 bridging OH per nm²", "series": ["Pt clusters on hydroxylated monoclinic HfO₂(-111), with 2.3 terminal OH and 2.3 bridging OH per nm², by the number of atoms", "Clusters of 2 atoms on hydroxylated monoclinic HfO₂(-111), with 2.3 terminal OH and 2.3 bridging OH per nm², by the metal", "Clusters of 2 Pt atoms, by the substrate"], "slab": "The slab was cut from the bulk crystal, with 3 trilayers, of which the lowest is held. Water was split on it, at places that were sought with the learned potential PET-MAD and ranked in r²SCAN+rVV10. Its back has the same ending, which is held too. Its cell has 126 atoms. A terminal OH can lean over to bridge two Hf at almost no change of energy, so an adsorbate can move it. On the like face of ZrO₂ every OH is bridging.", "method": "Plane-wave PAW DFT, with a dipole correction, a 2×2 k-mesh and 0.03 eV of Gaussian smearing, from which the energies are extrapolated to none. r²SCAN+rVV10 (cutoff 570 eV) chose the structures. PBEsol (510 eV) and rev-vdW-DF2 (510 eV) relaxed those again wherever they give a value, with no wider search. All are on r²SCAN+rVV10's lattice. HSE06+D3(BJ) (510 eV) gives single points on r²SCAN+rVV10's structures. In the DFT code each final energy had a search for lower electronic states with collinear spins, which doesn't try every magnetic order. There is no spin–orbit, zero-point or thermal term, and no vibrations were calculated. The free atom is in each method's lowest state, which needn't be the real atom's.", "search": "The learned potentials PET-MAD-S v1.6.0 and PET-OMat-S v1.0.0 (with D3) and a third one relaxed 350 random, grown and altered starts, and any that split or came within 4.3 Å of its periodic image was dropped. r²SCAN+rVV10 at 450 eV on a 1×1 k-mesh shifted off Γ began to relax 19 of their low structures, and went on with 7, of which 4 had the full settings. A potential also chose some of the relaxations' steps, but every structure here ends on DFT's own forces (at most 0.06 eV/Å, or 0.08 in the other relaxed methods).", "definitions": "A cluster is heaped if an atom sits on top of others, or stands over 1.2 Å above one and clearly further from the slab, so an upright one counts. Any other is called flat, and can be tilted, puckered or even three-dimensional. Either may be a saddle. One under which a bond of the slab has parted counts apart, as reacted. Reactions, alloying and defects weren't searched for. But for their difference, the energies are of the lower of flat and heaped, and a positive binding is a gain.", "known_errors": "This method missed our own marks against measurements. In r²SCAN+rVV10, dimers' binding on metals had a median error of 47% (0.09 eV; always guessing the measured median gives 34%), too strong in 6 of 14, with the right sign in 10 of 11 changes over 0.1 eV. Lone atoms' binding, nearly all on metals, had a median error of 26% (0.53 eV; always guessing the measured median gives 15%), too strong in 21 of 26, with the right sign in 48 of 62 changes over 0.1 eV. Whether the flat cluster of six is the lower gave the observed wetting in 50 of 59 pairs, and wrongly said 'wets' in 9 and 'does not wet' in 0, while guessing that metals alone are wetted gets 50. No nitride, silica or passivated face was among these. A search of twice the effort from another seed, on 25 random pairs of this sort, ended over 0.1 eV lower for 8 of 129 structures and as much higher for 1 (by at most 1.2 eV, or 11% of that one's binding against free atoms). It found 6 forms that the first hadn't, and missed 3. With a denser mesh (and a metal one layer thicker) or a wider sheet, the binding per atom of 12 clusters of four against free atoms moved by at most 0.09 eV (2%). Heaped less flat moved by at most 0.11 eV (10% of its mean size), but for one case whose new search missed the lowest heap, by 2.0 eV.", "doubts": ["Some of these results are doubtful; see the notes after them."], "energies_eV": {"heaped less flat, for the whole cluster (positive if flat is lower)": {"r²SCAN+rVV10": 0.7, "PBEsol": 0.72, "rev-vdW-DF2": 0.58, "HSE06+D3(BJ)": 0.72}, "binding per atom, against lone adatoms": {"r²SCAN+rVV10": -0.33, "PBEsol": -0.47, "rev-vdW-DF2": -0.38, "HSE06+D3(BJ)": -0.41}, "binding of the last atom, against a lone adatom": {"r²SCAN+rVV10": -0.67, "PBEsol": -0.95, "rev-vdW-DF2": -0.77, "HSE06+D3(BJ)": -0.81}, "energy per atom over the bulk metal": {"r²SCAN+rVV10": 2.56, "PBEsol": 2.73, "rev-vdW-DF2": 2.54}, "binding per atom, against free atoms": {"r²SCAN+rVV10": 3.55, "PBEsol": 3.68, "rev-vdW-DF2": 3.37, "HSE06+D3(BJ)": 3.12}}, "agreement_on_the_sign": {"heaped less flat, for the whole cluster (positive if flat is lower)": "all 4 methods agree", "binding per atom, against lone adatoms": "all 4 methods agree"}, "reacted_over_the_lowest_intact_in_r²SCAN+rVV10_eV": -0.09, "structures_in_r²SCAN+rVV10": {"surface_cell_ang": [[11.87, 0.0], [-4.94, 11.03]], "flat": {"shape": "a line", "raised_atoms": 0, "distances_between_neighbours_ang": [2.42], "each_atom's_nearest_in_the_slab_ang": ["O 2.18", "O 2.15, O 2.21"], "heights_over_the_clean_slab's_highest_atom_but_H_ang": [0.75, 0.55], "largest_move_of_a_slab_atom_but_H_ang": 1.07, "bader_charge_e": -0.14, "atoms'_Hirshfeld_moments_muB": [0.6, -0.5], "moment_of_the_cell_muB": 0.0, "highest_filled_and_lowest_empty_level_on_the_mesh_from_the_vacuum_eV": [-4.95, -4.03], "binding_within_the_cluster_lifted_off_and_frozen_eV": 3.55, "binding_of_that_frozen_cluster_to_the_slab_eV": 3.54, "distance_to_its_periodic_image_ang": 9.9, "atoms_from_its_middle_ang": ["Pt 0.85 -0.85 0.10", "Pt -0.85 0.85 -0.10"], "nearest_slab_atoms_ang": ["O -0.51 1.67 -2.06", "O 2.63 -1.94 -0.55", "O -2.44 2.32 -0.54", "Hf -0.11 -0.50 -2.39", "H 3.42 -1.88 0.01", "H -3.10 2.61 0.09", "O 1.91 0.15 -2.59", "O 1.02 -2.30 -2.65", "H -3.63 -0.52 -0.67", "O -1.39 -2.12 -1.85", "Hf -2.61 2.03 -2.60"]}, "heaped": {"shape": "a line", "raised_atoms": 1, "distances_between_neighbours_ang": [2.31], "each_atom's_nearest_in_the_slab_ang": ["H 2.44", "O 1.99"], "heights_over_the_clean_slab's_highest_atom_but_H_ang": [1.96, 0.55], "largest_move_of_a_slab_atom_but_H_ang": 0.49, "bader_charge_e": -0.11, "atoms'_Hirshfeld_moments_muB": [1.2, 0.7], "moment_of_the_cell_muB": 2.0, "highest_filled_and_lowest_empty_level_on_the_mesh_from_the_vacuum_eV": [-5.89, -4.85], "binding_within_the_cluster_lifted_off_and_frozen_eV": 3.7, "binding_of_that_frozen_cluster_to_the_slab_eV": 2.69, "distance_to_its_periodic_image_ang": 10.4, "atoms_from_its_middle_ang": ["Pt 0.16 -0.90 0.71", "Pt -0.16 0.90 -0.71"], "nearest_slab_atoms_ang": ["O -0.22 2.23 -2.18", "H -1.59 -1.97 -0.61", "Hf 1.10 -0.19 -2.88", "O -2.29 -2.14 -1.26", "O -0.71 0.13 -3.97"]}, "reacted": {"shape": "a line", "distances_between_neighbours_ang": [2.42], "each_atom's_nearest_in_the_slab_ang": ["O 1.93", "O 2.02"], "heights_over_the_clean_slab's_highest_atom_but_H_ang": [0.6, 0.23], "slab_bonds_parted": {"Hf–O": 1}, "largest_move_of_a_slab_atom_but_H_ang": 1.5, "bader_charge_e": -0.23, "atoms'_Hirshfeld_moments_muB": [0.0, 0.0], "moment_of_the_cell_muB": 0.0, "highest_filled_and_lowest_empty_level_on_the_mesh_from_the_vacuum_eV": [-5.27, -3.91], "distance_to_its_periodic_image_ang": 10.4, "atoms_from_its_middle_ang": ["Pt -0.81 -0.88 0.18", "Pt 0.81 0.88 -0.18"], "nearest_slab_atoms_ang": ["O -1.04 -2.66 0.88", "O 1.31 2.48 -1.31", "H -1.01 -2.67 1.84", "Hf -0.40 -1.28 -2.42", "Hf 2.59 0.05 -2.03", "Hf -0.33 2.13 -2.61", "O -1.58 0.53 -2.40", "O -2.38 -1.88 -2.24", "O 0.85 0.34 -3.23", "H -1.61 -3.84 -0.31", "O 1.58 -1.82 -1.83", "O -1.45 3.09 -1.02"]}}, "states_in_HSE06+D3(BJ)": {"flat": {"moment_of_the_cell_muB": 2.0, "highest_filled_and_lowest_empty_level_on_the_mesh_from_the_vacuum_eV": [-5.38, -3.43]}, "heaped": {"moment_of_the_cell_muB": 2.0, "highest_filled_and_lowest_empty_level_on_the_mesh_from_the_vacuum_eV": [-6.21, -4.29]}, "clean slab": {"band_edges_from_the_vacuum_on_a_2x2_mesh_through_Gamma_eV": [-7.74, -1.76]}, "D3's_part_of_heaped_less_flat_which_can_jump_with_coordination_eV": 0.18}, "lone_adatom": {"binding_against_the_free_atom_eV": {"r²SCAN+rVV10": 3.88, "PBEsol": 4.16, "rev-vdW-DF2": 3.75, "HSE06+D3(BJ)": 3.52}, "in_r²SCAN+rVV10": {"each_atom's_nearest_in_the_slab_ang": ["O 2.05, O 2.06"], "heights_over_the_clean_slab's_highest_atom_but_H_ang": [0.0], "largest_move_of_a_slab_atom_but_H_ang": 1.03, "bader_charge_e": -0.07, "atoms'_Hirshfeld_moments_muB": [0.0], "moment_of_the_cell_muB": 0.0, "highest_filled_and_lowest_empty_level_on_the_mesh_from_the_vacuum_eV": [-5.61, -2.11]}}, "free_atom's_unpaired_electrons": {"r²SCAN+rVV10": 2.0, "PBEsol": 2.0, "rev-vdW-DF2": 2.0, "HSE06+D3(BJ)": 2.0}, "bulk_metal_cohesive_energy_eV": {"r²SCAN+rVV10": 6.11, "PBEsol": 6.41, "rev-vdW-DF2": 5.9}, "clean_slab_in_r²SCAN+rVV10": {"band_edges_from_the_vacuum_on_a_2x2_mesh_through_Gamma_eV": [-7.01, -2.15]}, "notes_on_the_results": {"doubts": ["With 2 Pt a reacted structure lies lower in r²SCAN+rVV10, so the intact ones that the energies use are only metastable.", "The program questioned the state or energy of the free atom in PBEsol (fractionally_occupied_shell) and the free atom in rev-vdW-DF2 (fractionally_occupied_shell)."]}, "run_times": ["relaxations with a learned potential, and not DFT, 6 runs (127 to 128 atoms): 1 to 15 s each on one shared H100.", "search for a cluster's structures on the learned potential PET-MAD-S v1.6.0, 2 runs (127 to 128 atoms): 361 to 653 s each on 8 vCPUs (Intel Xeon).", "search for a cluster's structures on the learned potential PET-OMat-S v1.0.0, 2 runs (127 to 128 atoms): 307 to 977 s each on 8 vCPUs (AMD EPYC, Intel Xeon).", "r²SCAN+rVV10 points of a first look at a cluster, in the DFT code, 15 runs (127 to 128 atoms): 247 to 897 s each on 8 vCPUs (AMD EPYC, Intel Xeon).", "r²SCAN+rVV10 points of a first look at a cluster (first steps chosen on PET-MAD-S v1.6.0, corrected to them), in the DFT code, 5 runs (127 to 128 atoms): 275 to 431 s each on 8 vCPUs (AMD EPYC, AMD EPYC 9755, Intel Xeon).", "r²SCAN+rVV10 points of a first look at a cluster (first steps chosen on PET-OMat-S v1.0.0, corrected to them), in the DFT code, 7 runs (127 to 128 atoms): 263 to 536 s each on 8 vCPUs (AMD EPYC, AMD EPYC 9755, Intel Xeon).", "r²SCAN+rVV10 points that relax a cluster (first steps chosen on PET-OMat-S v1.0.0, corrected to them), in the DFT code, 5 runs (127 to 128 atoms): 98 to 2,121 s each on 8 vCPUs (AMD EPYC, Intel Xeon).", "r²SCAN+rVV10 points that relax a cluster, in the DFT code, 3 runs (128 atoms): 60 to 361 s each on 8 vCPUs (AMD EPYC, Intel Xeon).", "r²SCAN+rVV10 points that relax a cluster, with the search for lower states (first steps chosen on PET-OMat-S v1.0.0, corrected to them), in the DFT code, 4 runs (127 to 128 atoms): 647 to 1,578 s each on 16 vCPUs (AMD EPYC).", "r²SCAN+rVV10 points that relax a cluster, with the search for lower states, in the DFT code (128 atoms): 1,111 s on 16 vCPUs (AMD EPYC).", "PBEsol points that relax a cluster, with the search for lower states (first steps chosen on PET-OMat-S v1.0.0, corrected to them), in the DFT code, 2 runs (127 to 128 atoms): 206 to 849 s each on 16 vCPUs (AMD EPYC).", "rev-vdW-DF2 points that relax a cluster, with the search for lower states (first steps chosen on PET-OMat-S v1.0.0, corrected to them), in the DFT code, 2 runs (127 to 128 atoms): 821 to 944 s each on 16 vCPUs (AMD EPYC, Intel Xeon).", "HSE06+D3(BJ) single point, with no result as it ran out of memory, 3 runs: 2,354 to 7,971 s each on 32 vCPUs (AMD EPYC, AMD EPYC 9755, Intel Xeon).", "HSE06+D3(BJ) single point of a cluster on its slab, with the search for lower states, in the DFT code, 3 runs (127 to 128 atoms): 110 to 230 s each on one H100.", "r²SCAN+rVV10 single points of a cluster lifted off its slab, with the search for lower states, in the DFT code, 2 runs (2 atoms): 44 to 79 s each on 8 vCPUs (AMD EPYC).", "PBEsol points that relax a cluster, with the search for lower states, in the DFT code (128 atoms): 1,334 s on 16 vCPUs (Intel Xeon).", "rev-vdW-DF2 points that relax a cluster, with the search for lower states, in the DFT code (128 atoms): 586 s on 16 vCPUs (AMD EPYC).", "r²SCAN+rVV10 relaxation of a clean slab (126 atoms): 1,119 s on 16 vCPUs (Intel Xeon).", "test of whether clusters break a slab's bonds, on the learned potential PET-MAD-S v1.6.0 (130 atoms): 228 s on 4 vCPUs (Intel Xeon).", "test of whether clusters break a slab's bonds, on the learned potential PET-OMat-S v1.0.0 (130 atoms): 164 s on 4 vCPUs (Intel Xeon).", "drawing of a cluster's random starts, 14 runs (127 to 132 atoms): 3 to 4 s each on 4 vCPUs (AMD EPYC, Intel Xeon).", "PBEsol relaxation of a clean slab, 2 runs (126 atoms): 166 to 484 s each on 16 vCPUs (Intel Xeon).", "rev-vdW-DF2 relaxation of a clean slab, 2 runs (126 atoms): 266 to 363 s each on 16 vCPUs (Intel Xeon).", "r²SCAN+rVV10 single point of a clean slab, with the search for lower states, in the DFT code (126 atoms): 700 s on 16 vCPUs (Intel Xeon).", "r²SCAN+rVV10 states of a free atom in the DFT code (1 atoms): 323 s on 8 vCPUs (AMD EPYC).", "r²SCAN+rVV10 relaxation of a bulk metal in the DFT code (1 atoms): 10 s on 8 vCPUs (AMD EPYC).", "r²SCAN+rVV10 single point of a clean slab, for its band edges, in the DFT code (126 atoms): 10 s on one H200.", "PBEsol single point of a clean slab, with the search for lower states, in the DFT code (126 atoms): 386 s on 16 vCPUs (Intel Xeon).", "PBEsol states of a free atom in the DFT code (1 atoms): 22 s on 8 vCPUs (AMD EPYC).", "PBEsol relaxation of a bulk metal in the DFT code (1 atoms): 7 s on 8 vCPUs (AMD EPYC).", "rev-vdW-DF2 single point of a clean slab, with the search for lower states, in the DFT code (126 atoms): 333 s on 16 vCPUs (Intel Xeon).", "rev-vdW-DF2 states of a free atom in the DFT code (1 atoms): 52 s on 8 vCPUs (AMD EPYC).", "rev-vdW-DF2 relaxation of a bulk metal in the DFT code (1 atoms): 14 s on 8 vCPUs (AMD EPYC).", "HSE06+D3(BJ) single point of a clean slab, with the search for lower states, in the DFT code (126 atoms): 95 s on one H200.", "HSE06+D3(BJ) states of a free atom in the DFT code (1 atoms): 70 s on 8 vCPUs (AMD EPYC).", "HSE06+D3(BJ) single point of a clean slab, for its band edges, in the DFT code (126 atoms): 20 s on one H200."]}